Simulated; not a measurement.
{"series": "Wet etching of SiH₂(SiH₃)–SiH₃ by F⁻", "what_changes": "the number of explicit waters", "about": "These values are gathered from the members' own records, and the series may have further members that aren't given here. A pair of members is compared in the methods that have both. The methods disagree on it if two put it in opposite orders, each by more than any stated margin, and it's otherwise too close to tell if one is within that margin. Signs are counted likewise. A percentage is null where the mean size is within the margin. Agreement between methods doesn't show that they're right.", "quantities": [{"quantity": "the free-energy barrier at 25 °C, in kJ/mol, as the largest rise from the separate reactants, their complex or an intermediate", "methods_and_checks": ["Each cluster is a free molecule, whose name gives the bond that breaks after a dash, or as atoms 1 and 2 of its SMILES, and one step's rate isn't a film's etch rate. The functionals' values are def2-TZVPD single points by PySCF 2.15.1, in SMD water unless another continuum is named, on B3LYP-D4's structures, which a learned potential proposed, and with B3LYP-D4's vibrations. Any CCSD(T) is Psi4 1.11's DLPNO, with MP2's correction to the basis limit and ωB97M-V's solvation. The separate reactants are the cluster alone, and the etchant with its waters, each at 1 mol/L but for water, which is pure. Every method's barrier is along the path whose top is the lowest found by ωB97M-V, though it may start from a minimum beside that path, and every method's highest free energy is on that same path, which needn't be the lowest by the other methods. These calculations missed their check against measurements. ωB97M-V's barriers are 13 kJ/mol (17%) off on average for molecules in water, and order 49 of 53 clearly different pairs rightly, but its differences are about as far off as the measured ones are large. Against films' etch rates it's 27 kJ/mol (30%) off for Si, Ge and their compounds, and 44 (54%) too low for metals' oxides. It orders only 24 of 35 clear pairs of films rightly, and wrongly makes nitride faster than silica in dilute HF, and Ge slower than Si in H₂O₂.", {"for": ["no further water molecules", "1 further water molecule"], "about": "The continuum alone hydrates a small ion too weakly, so with few waters the separate reactants lie too high, by tens of kJ/mol where there are none, and the levels above them are too low. The barrier can still be much higher, with so little water to carry a proton or hydrate the group that leaves."}], "members": [{"member": "no further water molecules", "note": "Associative. Its record lists a doubt.", "ωB97M-V": 51.1, "PBE0-D3(BJ)": 62.0, "r²SCAN-D4": 60.1, "LC-ωPBE-D3(BJ)": 66.2, "CCSD(T)": 50.4, "ωB97M-V in C-PCM": 52.2}, {"member": "1 further water molecule", "note": "Associative. Its record lists a doubt.", "ωB97M-V": 57.0, "PBE0-D3(BJ)": 70.7, "r²SCAN-D4": 64.6, "LC-ωPBE-D3(BJ)": 83.5, "CCSD(T)": 63.9, "ωB97M-V in C-PCM": 55.0}, {"member": "2 further water molecules", "note": "Associative. Its record lists a doubt.", "ωB97M-V": 80.7, "PBE0-D3(BJ)": 94.9, "r²SCAN-D4": 90.2, "LC-ωPBE-D3(BJ)": 106.6, "CCSD(T)": 91.3, "ωB97M-V in C-PCM": 77.7}, {"member": "3 further water molecules", "note": "Associative. Its record lists a doubt.", "ωB97M-V": 98.0, "PBE0-D3(BJ)": 107.7, "r²SCAN-D4": 103.8, "LC-ωPBE-D3(BJ)": 122.0, "CCSD(T)": 110.4, "ωB97M-V in C-PCM": 94.7}, {"member": "4 further water molecules", "note": "Associative.", "ωB97M-V": 120.2, "PBE0-D3(BJ)": 127.4, "r²SCAN-D4": 127.7, "LC-ωPBE-D3(BJ)": 140.9, "CCSD(T)": 139.0, "ωB97M-V in C-PCM": 116.5}, {"member": "6 further water molecules", "note": "Associative.", "ωB97M-V": 119.3, "PBE0-D3(BJ)": 122.5, "r²SCAN-D4": 124.4, "LC-ωPBE-D3(BJ)": 137.1, "ωB97M-V in C-PCM": 104.5}], "agreement": {"margin": 4.0, "all methods": {"on_each_member's_sign": {"agree": 6, "disagree": 0}, "on_each_pair's_order": {"agree": 13, "disagree": 0, "too_close_to_tell": 2}}, "PBE0-D3(BJ) against ωB97M-V": {"on_each_member's_sign": {"agree": 6, "disagree": 0}, "on_each_pair's_order": {"agree": 14, "disagree": 0, "too_close_to_tell": 1}, "mean_difference": 9.82, "mean_absolute_difference_as_percent_of_the_mean_size": 11.2, "mean_absolute_difference_in_changes_between_members_as_percent_of_their_mean_size": 13.8}, "r²SCAN-D4 against ωB97M-V": {"on_each_member's_sign": {"agree": 6, "disagree": 0}, "on_each_pair's_order": {"agree": 14, "disagree": 0, "too_close_to_tell": 1}, "mean_difference": 7.42, "mean_absolute_difference_as_percent_of_the_mean_size": 8.5, "mean_absolute_difference_in_changes_between_members_as_percent_of_their_mean_size": 5.8}, "LC-ωPBE-D3(BJ) against ωB97M-V": {"on_each_member's_sign": {"agree": 6, "disagree": 0}, "on_each_pair's_order": {"agree": 14, "disagree": 0, "too_close_to_tell": 1}, "mean_difference": 21.7, "mean_absolute_difference_as_percent_of_the_mean_size": 24.7, "mean_absolute_difference_in_changes_between_members_as_percent_of_their_mean_size": 15.4}, "ωB97M-V in C-PCM against ωB97M-V": {"on_each_member's_sign": {"agree": 6, "disagree": 0}, "on_each_pair's_order": {"agree": 13, "disagree": 0, "too_close_to_tell": 2}, "mean_difference": -4.28, "mean_absolute_difference_as_percent_of_the_mean_size": 5.3, "mean_absolute_difference_in_changes_between_members_as_percent_of_their_mean_size": 15.4}, "CCSD(T) against ωB97M-V": {"on_each_member's_sign": {"agree": 5, "disagree": 0}, "on_each_pair's_order": {"agree": 10, "disagree": 0}, "mean_difference": 9.6, "mean_absolute_difference_as_percent_of_the_mean_size": 12.1, "mean_absolute_difference_in_changes_between_members_as_percent_of_their_mean_size": 24.8}}}, {"quantity": "the path's highest free energy above the separate reactants at 25 °C, in kJ/mol", "methods_and_checks": ["Each cluster is a free molecule, whose name gives the bond that breaks after a dash, or as atoms 1 and 2 of its SMILES, and one step's rate isn't a film's etch rate. The functionals' values are def2-TZVPD single points by PySCF 2.15.1, in SMD water unless another continuum is named, on B3LYP-D4's structures, which a learned potential proposed, and with B3LYP-D4's vibrations. Any CCSD(T) is Psi4 1.11's DLPNO, with MP2's correction to the basis limit and ωB97M-V's solvation. The separate reactants are the cluster alone, and the etchant with its waters, each at 1 mol/L but for water, which is pure. Every method's barrier is along the path whose top is the lowest found by ωB97M-V, though it may start from a minimum beside that path, and every method's highest free energy is on that same path, which needn't be the lowest by the other methods. These calculations missed their check against measurements. ωB97M-V's barriers are 13 kJ/mol (17%) off on average for molecules in water, and order 49 of 53 clearly different pairs rightly, but its differences are about as far off as the measured ones are large. Against films' etch rates it's 27 kJ/mol (30%) off for Si, Ge and their compounds, and 44 (54%) too low for metals' oxides. It orders only 24 of 35 clear pairs of films rightly, and wrongly makes nitride faster than silica in dilute HF, and Ge slower than Si in H₂O₂.", {"for": ["no further water molecules", "1 further water molecule"], "about": "The continuum alone hydrates a small ion too weakly, so with few waters the separate reactants lie too high, by tens of kJ/mol where there are none, and the levels above them are too low. The barrier can still be much higher, with so little water to carry a proton or hydrate the group that leaves."}], "members": [{"member": "no further water molecules", "ωB97M-V": 24.4, "PBE0-D3(BJ)": 37.3, "r²SCAN-D4": 28.3, "LC-ωPBE-D3(BJ)": 54.3, "CCSD(T)": 28.3, "ωB97M-V in C-PCM": 23.5}, {"member": "1 further water molecule", "ωB97M-V": 57.0, "PBE0-D3(BJ)": 70.7, "r²SCAN-D4": 64.6, "LC-ωPBE-D3(BJ)": 83.5, "CCSD(T)": 63.9, "ωB97M-V in C-PCM": 55.0}, {"member": "2 further water molecules", "ωB97M-V": 80.7, "PBE0-D3(BJ)": 94.9, "r²SCAN-D4": 90.2, "LC-ωPBE-D3(BJ)": 106.6, "CCSD(T)": 91.3, "ωB97M-V in C-PCM": 77.7}, {"member": "3 further water molecules", "ωB97M-V": 98.0, "PBE0-D3(BJ)": 107.7, "r²SCAN-D4": 103.8, "LC-ωPBE-D3(BJ)": 122.0, "CCSD(T)": 110.4, "ωB97M-V in C-PCM": 94.7}, {"member": "4 further water molecules", "ωB97M-V": 120.2, "PBE0-D3(BJ)": 127.4, "r²SCAN-D4": 127.7, "LC-ωPBE-D3(BJ)": 140.9, "CCSD(T)": 139.0, "ωB97M-V in C-PCM": 116.5}, {"member": "6 further water molecules", "ωB97M-V": 119.3, "PBE0-D3(BJ)": 122.5, "r²SCAN-D4": 124.4, "LC-ωPBE-D3(BJ)": 137.1, "ωB97M-V in C-PCM": 104.5}], "agreement": {"margin": 4.0, "all methods": {"on_each_member's_sign": {"agree": 6, "disagree": 0}, "on_each_pair's_order": {"agree": 14, "disagree": 0, "too_close_to_tell": 1}}, "PBE0-D3(BJ) against ωB97M-V": {"on_each_member's_sign": {"agree": 6, "disagree": 0}, "on_each_pair's_order": {"agree": 14, "disagree": 0, "too_close_to_tell": 1}, "mean_difference": 10.2, "mean_absolute_difference_as_percent_of_the_mean_size": 12.2, "mean_absolute_difference_in_changes_between_members_as_percent_of_their_mean_size": 11.4}, "r²SCAN-D4 against ωB97M-V": {"on_each_member's_sign": {"agree": 6, "disagree": 0}, "on_each_pair's_order": {"agree": 14, "disagree": 0, "too_close_to_tell": 1}, "mean_difference": 6.57, "mean_absolute_difference_as_percent_of_the_mean_size": 7.9, "mean_absolute_difference_in_changes_between_members_as_percent_of_their_mean_size": 5.4}, "LC-ωPBE-D3(BJ) against ωB97M-V": {"on_each_member's_sign": {"agree": 6, "disagree": 0}, "on_each_pair's_order": {"agree": 14, "disagree": 0, "too_close_to_tell": 1}, "mean_difference": 24.1, "mean_absolute_difference_as_percent_of_the_mean_size": 29.0, "mean_absolute_difference_in_changes_between_members_as_percent_of_their_mean_size": 11.7}, "ωB97M-V in C-PCM against ωB97M-V": {"on_each_member's_sign": {"agree": 6, "disagree": 0}, "on_each_pair's_order": {"agree": 14, "disagree": 0, "too_close_to_tell": 1}, "mean_difference": -4.62, "mean_absolute_difference_as_percent_of_the_mean_size": 5.5, "mean_absolute_difference_in_changes_between_members_as_percent_of_their_mean_size": 11.0}, "CCSD(T) against ωB97M-V": {"on_each_member's_sign": {"agree": 5, "disagree": 0}, "on_each_pair's_order": {"agree": 10, "disagree": 0}, "mean_difference": 10.5, "mean_absolute_difference_as_percent_of_the_mean_size": 13.8, "mean_absolute_difference_in_changes_between_members_as_percent_of_their_mean_size": 15.2}}}]}